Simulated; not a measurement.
{"material": "F-43m AlAs(110) on P6₃/mmc InGaO₃(11-20)", "family": "junctions of semiconductors and insulators", "design": {"substrate": "InGaO3", "film": "AlAs", "fit": 1}, "method": "One abrupt interface between two stoichiometric slabs in vacuum, at 0 K, with the film strained to the substrate. Indices are on the axes of each space group's standard setting. Each crystal was relaxed beforehand in r²SCAN+rVV10 in VASP. The learned potential PET-MAD ranked its faces and endings, and with D3 chose the arrangement, and but for magnetic metals and some other magnets set the film's thinning and inner displacements and each slab's far face, which DFT holds as they are. r²SCAN+rVV10 in our DFT code (PAW, 480 eV, dipole correction) relaxed up to 6 Å on each side of the interface, and the same atoms of each slab alone, for up to three pairs of endings. The values are those of the pair with the highest work of separation less the cost of its two cuts, which is the potential's less what the bare slabs gain in DFT. Band edges are those of the unstrained bulk crystals in HSE06, plus any spin–orbit shift from r²SCAN in VASP, lined up by the atoms' potentials in each slab's middle, and followed to the interface along any field there.", "check_against_measurements": {"summary": "The valence offsets were compared with published measurements on 103 pairs, whatever face was measured, and the conduction offsets on 40, many of them derived from measured gaps. They were 0.91 and 0.93 eV off (root mean square). Half of the valence offsets were within 0.38 eV, but 19 missed by over 1 eV, and the worst by 3.9 eV. Sorted afterwards, those with a face that is said to be made neutral by a partly filled plane, or with a warning of a field, did no better than predicting no change, and those with a gap of over 6 eV were about 1.2 eV off. The work and the dipole are unchecked. About a fifth of the library was added after this comparison: most of its magnets, ordered alloys and semimetals, every crystal of over 24 atoms, and those with Pr, Nd or a noble gas.", "properties": {"valence offset": {"bar": "missed, with a mean error in a change of 0.92 eV, against a bar of 0.35 and 1.76 for predicting no change", "least_change_taken_as_resolved": "0.95 eV"}, "conduction offset": {"bar": "missed, with a mean error in a change of 0.70 eV, against a bar of 0.35 and 1.42 for predicting no change", "least_change_taken_as_resolved": "0.95 eV"}}}, "warnings": ["Nothing tests whether the two crystals would react, or whether this interface could be grown. Other faces, endings or oxygen contents can give very different values."], "caution": "Some of these results are doubtful; see the notes after them.", "substrate": {"formula": "InGaO3", "space_group": "P6_3/mmc", "lattice_lengths_A": [3.322, 3.322, 12.027], "face": "(11-20)", "cells_in_the_ending": 1, "outer_planes_before_relaxing": "In₂Ga₂O₆, In₂Ga₂O₆ at 1.7 Å", "hse06_gap_eV": 3.3, "r2scan_rvv10_gap_without_spin_orbit_coupling_eV": 2.19, "spin_orbit_coupling_included": true, "bare_ionisation_energy_eV": 7.21, "bare_electron_affinity_eV": 3.91}, "film": {"formula": "AlAs", "space_group": "F-43m", "lattice_lengths_A": [5.667, 5.667, 5.667], "face": "(110)", "cells_in_the_ending": 1, "outer_planes_before_relaxing": "AlAs, AlAs at 2.0 Å", "note": "The lattice lengths are the unstrained crystal's, and the bare levels the strained film's.", "hse06_gap_eV": 1.98, "r2scan_rvv10_gap_without_spin_orbit_coupling_eV": 1.76, "spin_orbit_coupling_included": true, "bare_ionisation_energy_eV": 5.78, "bare_electron_affinity_eV": 3.8}, "fit": "3 cells of AlAs(110) on 1 of InGaO₃(11-20), with [001] along [1-100], in 69.2 Å² and 164 atoms; the film is strained by +1.5% and +0.0% in the plane and −0.5% along its normal", "values": {"valence_offset_eV": 2.83, "conduction_offset_eV": 1.51, "work_of_separation_J_per_m2": 1.74, "shortest_distance_across_A": 1.72, "interface_dipole_eV": 1.39, "alignment": "staggered (type II), with the lower conduction edge in InGaO₃ and the higher valence edge in AlAs"}, "standard_errors": {}, "definitions": {"valence_offset_eV": "The film's valence edge less the substrate's.", "conduction_offset_eV": "The film's conduction edge less the substrate's.", "work_of_separation_J_per_m2": "The energy to part the interface into two relaxed slabs, with the film still strained.", "shortest_distance_across_A": "The shortest distance between an atom of the substrate and one of the film.", "interface_dipole_eV": "How far joining raises the film's levels against the substrate's, from where a common vacuum level puts them."}, "search": ["the learned potential PET-MAD, with D3's dispersion, relaxed 32 placings, and has a work of separation of 1.73 J/m² for this one", "InGaO₃ ends, before relaxing and in one cell of its face, in In₂Ga₂O₆, In₂Ga₂O₆ at 1.7 Å", "AlAs ends, before relaxing and in one cell of its face, in AlAs, AlAs at 2.0 Å"], "other_endings": [], "bonding": "shortest distance across 1.72 Å (Al–O, the film's atom first); contacts within 1.17 times their covalent radii and 0.7 Å of both atoms' shortest: Al–O 4.3 per nm² at 1.72–1.84 Å, As–In 2.9 per nm² at 2.54–2.66 Å", "structure": {"cell_A": [[5.753, 0.0, 0.0], [0.0, 12.027, 0.0], [0.0, 0.0, 50.4]], "symbols": "In In Ga Ga O O O O O O In In Ga Ga O O O O O O In In Ga Ga O O O O O O In In Ga Ga O O O O O O In In Ga Ga O O O O O O In In Ga Ga O O O O O O In In Ga Ga O O O O O O In In Ga Ga O O O O O O In In Ga Ga O O O O O O In In Ga Ga O O O O O O In In Ga Ga O O O O O O Al As Al As Al As Al As Al As Al As Al As Al As Al As Al As Al As Al As Al As Al As Al As Al As Al As Al As Al As Al As Al As Al As Al As Al As Al As Al As Al As", "substrate_atoms": 110, "positions_from_the_learned_potential_A": [[5.73, 11.67, 7.88], [0.03, 5.65, 7.88], [4.19, 2.96, 7.96], [1.57, 8.97, 7.96], [0.24, 3.33, 7.78], [5.51, 9.35, 7.78], [4.14, 1.07, 7.72], [1.91, 10.85, 7.68], [1.61, 7.08, 7.72], [3.85, 4.84, 7.68], [2.87, 0.06, 9.3], [2.88, 6.08, 9.3], [1.09, 2.98, 9.41], [4.67, 9.0, 9.41], [2.98, 2.9, 9.43], [2.77, 8.91, 9.43], [0.97, 1.01, 9.32], [4.65, 10.97, 9.58], [4.79, 7.02, 9.32], [1.11, 4.96, 9.59], [5.74, 0.05, 11.09], [0.01, 6.07, 11.09], [3.88, 3.02, 11.11], [1.87, 9.03, 11.11], [0.05, 2.94, 11.05], [5.7, 8.95, 11.05], [3.82, 1.06, 11.1], [1.88, 10.99, 11.04], [1.93, 7.07, 11.1], [3.88, 4.97, 11.04], [2.88, 0.0, 12.73], [2.88, 6.01, 12.73], [0.96, 3.01, 12.73], [4.79, 9.02, 12.73], [2.88, 3.01, 12.73], [2.88, 9.02, 12.73], [0.96, 1.05, 12.73], [4.79, 10.98, 12.73], [4.79, 7.07, 12.73], [0.96, 4.96, 12.73], [5.75, 0.0, 14.39], [5.75, 6.01, 14.39], [3.84, 3.01, 14.39], [1.92, 9.02, 14.39], [5.75, 3.01, 14.39], [5.75, 9.02, 14.39], [3.84, 1.05, 14.39], [1.92, 10.98, 14.39], [1.92, 7.07, 14.39], [3.84, 4.96, 14.39], [2.88, 0.0, 16.05], [2.88, 6.01, 16.05], [0.96, 3.01, 16.05], [4.79, 9.02, 16.05], [2.88, 3.01, 16.05], [2.88, 9.02, 16.05], [0.96, 1.05, 16.05], [4.79, 10.98, 16.05], [4.79, 7.07, 16.05], [0.96, 4.96, 16.05], [5.75, 0.0, 17.71], [5.75, 6.01, 17.71], [3.84, 3.01, 17.71], [1.92, 9.02, 17.71], [5.75, 3.01, 17.71], [5.75, 9.02, 17.71], [3.84, 1.05, 17.71], [1.92, 10.98, 17.71], [1.92, 7.07, 17.71], [3.84, 4.96, 17.71], [2.88, 0.0, 19.37], [2.88, 6.01, 19.37], [0.96, 3.01, 19.37], [4.79, 9.02, 19.37], [2.88, 3.01, 19.37], [2.88, 9.02, 19.37], [0.96, 1.05, 19.37], [4.79, 10.98, 19.37], [4.79, 7.07, 19.37], [0.96, 4.96, 19.37], [0.03, 0.01, 21.05], [5.7, 6.02, 21.03], [3.84, 2.95, 20.98], [1.91, 9.0, 21.01], [5.75, 2.96, 21.01], [5.74, 9.09, 21.02], [3.85, 0.97, 21.15], [1.88, 10.95, 20.98], [1.88, 7.06, 21.09], [3.86, 4.93, 20.96], [2.91, 11.69, 22.7], [2.77, 5.81, 22.62], [0.91, 3.03, 22.65], [4.88, 8.95, 22.68], [2.77, 3.2, 22.53], [2.99, 9.32, 22.64], [1.24, 0.95, 22.71], [4.94, 11.1, 23.03], [4.5, 7.04, 22.58], [0.79, 5.05, 22.84], [0.07, 0.49, 24.41], [5.42, 6.33, 24.42], [3.74, 3.32, 24.17], [2.09, 9.05, 24.35], [5.35, 2.55, 23.87], [0.52, 8.34, 23.74], [2.73, 2.32, 25.24], [2.27, 10.91, 24.79], [3.03, 7.73, 25.18], [3.67, 5.11, 24.38], [1.57, 11.11, 42.05], [0.41, 1.08, 42.72], [4.89, 1.08, 40.62], [3.46, 11.11, 40.52], [1.99, 11.11, 38.52], [0.54, 1.09, 38.56], [4.88, 1.09, 36.55], [3.45, 11.11, 36.55], [2.0, 11.11, 34.56], [0.57, 1.09, 34.56], [4.88, 1.09, 32.57], [3.45, 11.11, 32.57], [1.98, 11.11, 30.56], [0.56, 1.1, 30.57], [4.7, 1.06, 28.68], [3.41, 11.05, 28.57], [1.9, 10.97, 26.59], [0.52, 0.95, 26.87], [1.57, 3.09, 42.05], [0.41, 5.09, 42.72], [4.89, 5.09, 40.62], [3.46, 3.09, 40.52], [1.99, 3.09, 38.52], [0.54, 5.1, 38.56], [4.88, 5.1, 36.55], [3.45, 3.09, 36.55], [2.0, 3.09, 34.56], [0.57, 5.1, 34.56], [4.88, 5.1, 32.57], [3.45, 3.09, 32.57], [2.01, 3.11, 30.56], [0.56, 5.09, 30.56], [4.96, 5.12, 28.49], [3.43, 3.15, 28.55], [1.9, 2.95, 26.6], [0.79, 5.22, 26.56], [1.57, 7.1, 42.05], [0.41, 9.1, 42.72], [4.89, 9.1, 40.62], [3.46, 7.1, 40.52], [1.99, 7.1, 38.52], [0.54, 9.11, 38.56], [4.88, 9.1, 36.55], [3.45, 7.1, 36.55], [2.0, 7.1, 34.56], [0.57, 9.1, 34.56], [4.88, 9.1, 32.57], [3.45, 7.1, 32.57], [2.01, 7.08, 30.57], [0.6, 9.09, 30.65], [4.92, 9.11, 28.67], [3.55, 7.1, 28.67], [2.19, 7.3, 26.67], [0.51, 9.04, 26.74]], "relaxed_positions_A": [[5.73, 11.67, 7.88], [0.03, 5.65, 7.88], [4.19, 2.96, 7.96], [1.57, 8.97, 7.96], [0.24, 3.33, 7.78], [5.51, 9.35, 7.78], [4.14, 1.07, 7.72], [1.91, 10.85, 7.68], [1.61, 7.08, 7.72], [3.85, 4.84, 7.68], [2.87, 0.06, 9.3], [2.88, 6.08, 9.3], [1.09, 2.98, 9.41], [4.67, 9.0, 9.41], [2.98, 2.9, 9.43], [2.77, 8.91, 9.43], [0.97, 1.01, 9.32], [4.65, 10.97, 9.58], [4.79, 7.02, 9.32], [1.11, 4.96, 9.59], [5.74, 0.05, 11.09], [0.01, 6.07, 11.09], [3.88, 3.02, 11.11], [1.87, 9.03, 11.11], [0.05, 2.94, 11.05], [5.7, 8.95, 11.05], [3.82, 1.06, 11.1], [1.88, 10.99, 11.04], [1.93, 7.07, 11.1], [3.88, 4.97, 11.04], [2.88, 0.0, 12.73], [2.88, 6.01, 12.73], [0.96, 3.01, 12.73], [4.79, 9.02, 12.73], [2.88, 3.01, 12.73], [2.88, 9.02, 12.73], [0.96, 1.05, 12.73], [4.79, 10.98, 12.73], [4.79, 7.07, 12.73], [0.96, 4.96, 12.73], [5.75, 0.0, 14.39], [5.75, 6.01, 14.39], [3.84, 3.01, 14.39], [1.92, 9.02, 14.39], [5.75, 3.01, 14.39], [5.75, 9.02, 14.39], [3.84, 1.05, 14.39], [1.92, 10.98, 14.39], [1.92, 7.07, 14.39], [3.84, 4.96, 14.39], [2.88, 0.0, 16.05], [2.88, 6.01, 16.05], [0.96, 3.01, 16.05], [4.79, 9.02, 16.05], [2.88, 3.01, 16.05], [2.88, 9.02, 16.05], [0.96, 1.05, 16.05], [4.79, 10.98, 16.05], [4.79, 7.07, 16.05], [0.96, 4.96, 16.05], [5.75, 0.0, 17.71], [5.75, 6.01, 17.71], [3.84, 3.01, 17.71], [1.92, 9.02, 17.71], [5.75, 3.01, 17.71], [5.75, 9.02, 17.71], [3.84, 1.05, 17.71], [1.92, 10.98, 17.71], [1.92, 7.07, 17.71], [3.84, 4.96, 17.71], [2.88, 0.0, 19.37], [2.88, 6.01, 19.37], [0.96, 3.01, 19.37], [4.79, 9.02, 19.37], [2.88, 3.01, 19.37], [2.88, 9.02, 19.37], [0.96, 1.05, 19.37], [4.79, 10.98, 19.37], [4.79, 7.07, 19.37], [0.96, 4.96, 19.37], [0.03, 0.02, 21.06], [5.7, 6.03, 21.07], [3.83, 2.96, 21.0], [1.92, 9.0, 21.03], [5.75, 2.96, 21.0], [5.75, 9.08, 21.0], [3.85, 0.98, 21.12], [1.89, 10.95, 20.97], [1.88, 7.07, 21.07], [3.85, 4.94, 20.96], [2.92, 11.7, 22.71], [2.76, 5.83, 22.63], [0.9, 3.05, 22.66], [4.9, 8.98, 22.67], [2.76, 3.19, 22.52], [3.01, 9.32, 22.62], [1.24, 0.94, 22.7], [4.95, 11.1, 22.99], [4.5, 7.07, 22.58], [0.79, 5.05, 22.83], [0.07, 0.49, 24.41], [5.35, 6.42, 24.5], [3.73, 3.31, 24.17], [2.14, 9.04, 24.33], [5.33, 2.53, 23.84], [0.57, 8.35, 23.68], [2.71, 2.3, 25.2], [2.31, 10.89, 24.78], [3.07, 7.69, 25.15], [3.68, 5.11, 24.36], [1.57, 11.09, 42.05], [0.41, 1.07, 42.72], [4.89, 1.07, 40.62], [3.45, 11.09, 40.52], [1.98, 11.09, 38.52], [0.54, 1.07, 38.56], [4.88, 1.07, 36.55], [3.44, 11.09, 36.55], [2.0, 11.09, 34.56], [0.57, 1.07, 34.56], [4.88, 1.07, 32.57], [3.44, 11.09, 32.57], [1.98, 11.09, 30.57], [0.55, 1.08, 30.56], [4.68, 1.04, 28.68], [3.4, 11.01, 28.55], [1.91, 10.94, 26.58], [0.53, 0.91, 26.87], [1.57, 3.07, 42.05], [0.41, 5.07, 42.72], [4.89, 5.08, 40.62], [3.45, 3.07, 40.52], [1.98, 3.08, 38.52], [0.54, 5.08, 38.56], [4.88, 5.08, 36.55], [3.44, 3.07, 36.55], [2.0, 3.07, 34.56], [0.57, 5.08, 34.56], [4.88, 5.08, 32.57], [3.44, 3.07, 32.57], [2.01, 3.1, 30.56], [0.56, 5.07, 30.56], [4.96, 5.11, 28.49], [3.42, 3.13, 28.54], [1.9, 2.93, 26.58], [0.79, 5.2, 26.54], [1.57, 7.08, 42.05], [0.41, 9.08, 42.72], [4.89, 9.08, 40.62], [3.45, 7.08, 40.52], [1.98, 7.08, 38.52], [0.54, 9.09, 38.56], [4.88, 9.09, 36.55], [3.44, 7.08, 36.55], [2.0, 7.08, 34.56], [0.57, 9.09, 34.56], [4.88, 9.09, 32.57], [3.44, 7.08, 32.57], [2.02, 7.06, 30.57], [0.6, 9.08, 30.64], [4.94, 9.09, 28.67], [3.54, 7.09, 28.65], [2.2, 7.26, 26.65], [0.46, 8.99, 26.65]], "largest_force_eV_per_A": 0.017}, "notes_on_the_results": {"known_limit": "The crystals have begun to react or mix, which the values include, where atoms have lost at least half of their shortest bonds to their own crystal and are bonded to the other: 2 O of InGaO₃ (from In to Al). Our DFT code often warns that a k-mesh, which is shifted off Γ, lacks the crystal's symmetry. For 107 bulk crystals with that warning, the HSE06 gaps were within 0.1 eV of VASP's. Its effect on the slabs is untested.", "warnings": ["The joined cell has rearranged, moving an atom of O in InGaO₃ by 1.9 Å, and another search could end elsewhere."]}, "run_times": ["structure search with the learned potential PET-MAD and D3 (164 atoms): 640 s on 16 vCPUs (AMD EPYC).", "r²SCAN+rVV10 potentials and edges of a bulk crystal in our DFT code, 2 runs (2 to 10 atoms): 4 to 6 s each on 16 vCPUs (AMD EPYC).", "HSE06 band edges of a bulk crystal in our DFT code, 2 runs (2 to 10 atoms): 6 to 8 s each on 16 vCPUs (AMD EPYC).", "r²SCAN+rVV10 relaxation of a slab in our DFT code, 3 runs (54 to 164 atoms): 48 to 500 s each on 16 vCPUs (AMD EPYC, Intel Xeon).", "r²SCAN+rVV10 single point of a slab in our DFT code, 3 runs (54 to 164 atoms): 34 to 136 s each on 16 vCPUs (AMD EPYC)."]}